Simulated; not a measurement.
{"property": "nucleation of a metal on a surface: a small cluster, flat against heaped", "metal": "Cu", "atoms": 4, "substrate": "bare θ-TaN(0001), ending in Ta", "series": ["Cu clusters on bare θ-TaN(0001), ending in Ta, by the number of atoms", "Clusters of 4 atoms on bare θ-TaN(0001), ending in Ta, by the metal", "Clusters of 4 Cu atoms, by the substrate"], "slab": "The slab was cut from the bulk crystal, with 7 atomic layers, and Ta outermost on both sides. The lowest 3 are held at the bulk's places. Its cell has 84 atoms. θ-TaN has the structure of WC, and isn't the usual hexagonal phase, ε. Barrier films are mostly cubic or amorphous.", "method": "Plane-wave PAW DFT, with a dipole correction, a 3×3 k-mesh and 0.15 eV of Gaussian smearing, from which the energies are extrapolated to none. PBEsol (cutoff 510 eV) chose the structures. r²SCAN+rVV10 (510 eV) and RPBE (510 eV) relaxed those again wherever they give a value, with no wider search. All are on r²SCAN+rVV10's lattice. In the DFT code each final energy had a search for lower electronic states with collinear spins, which doesn't try every magnetic order. There is no spin–orbit, zero-point or thermal term, and no vibrations were calculated. The free atom is in each method's lowest state, which needn't be the real atom's.", "search": "The learned potentials PET-MAD-S v1.6.0 and PET-OMat-S v1.0.0 (with D3) and a third one relaxed 450 random, grown and altered starts, and any that split or came within 4.3 Å of its periodic image was dropped. PBEsol at 450 eV on a 2×2 k-mesh shifted off Γ began to relax 18 of their low structures, and went on with 5, of which 3 had the full settings. A potential also chose some of the relaxations' steps, but every structure here ends on DFT's own forces (at most 0.06 eV/Å, or 0.08 in the other relaxed methods).", "definitions": "A cluster is heaped if an atom sits on top of others, or stands over 1.2 Å above one and clearly further from the slab, so an upright one counts. Any other is called flat, and can be tilted, puckered or even three-dimensional. Either may be a saddle. One under which a bond of the slab has parted counts apart, as reacted. Reactions, alloying and defects weren't searched for. But for their difference, the energies are of the lower of flat and heaped, and a positive binding is a gain.", "known_errors": "This method missed our own marks against measurements. In r²SCAN+rVV10, dimers' binding on metals had a median error of 47% (0.09 eV; always guessing the measured median gives 34%), too strong in 6 of 14, with the right sign in 10 of 11 changes over 0.1 eV. Lone atoms' binding, nearly all on metals, had a median error of 26% (0.53 eV; always guessing the measured median gives 15%), too strong in 21 of 26, with the right sign in 48 of 62 changes over 0.1 eV. Whether the flat cluster of six is the lower gave the observed wetting in 50 of 59 pairs, and wrongly said 'wets' in 9 and 'does not wet' in 0, while guessing that metals alone are wetted gets 50. No nitride, silica or passivated face was among these. A search of twice the effort from another seed, on 25 random pairs of this sort, ended over 0.1 eV lower for 8 of 129 structures and as much higher for 1 (by at most 1.2 eV, or 11% of that one's binding against free atoms). It found 6 forms that the first hadn't, and missed 3. With a denser mesh (and a metal one layer thicker) or a wider sheet, the binding per atom of 12 clusters of four against free atoms moved by at most 0.09 eV (2%). Heaped less flat moved by at most 0.11 eV (10% of its mean size), but for one case whose new search missed the lowest heap, by 2.0 eV.", "doubts": ["Some of these results are doubtful; see the notes after them."], "energies_eV": {"heaped less flat, for the whole cluster (positive if flat is lower)": {"PBEsol": 1.44, "r²SCAN+rVV10": 1.45, "RPBE": 1.15}, "binding per atom, against lone adatoms": {"PBEsol": 0.2, "r²SCAN+rVV10": 0.15, "RPBE": 0.1}, "binding of the last atom, against a lone adatom": {"PBEsol": 0.31, "r²SCAN+rVV10": 0.26, "RPBE": 0.16}, "energy per atom over the bulk metal": {"PBEsol": -0.21, "r²SCAN+rVV10": -0.19, "RPBE": -0.35}, "binding per atom, against free atoms": {"PBEsol": 4.29, "r²SCAN+rVV10": 4.33, "RPBE": 3.39}, "binding against two clusters, of 2 and 2 atoms": {"PBEsol": 0.51, "r²SCAN+rVV10": 0.43, "RPBE": 0.27}}, "agreement_on_the_sign": {"heaped less flat, for the whole cluster (positive if flat is lower)": "all 3 methods agree", "binding per atom, against lone adatoms": "all 3 methods agree"}, "structures_in_PBEsol": {"surface_cell_ang": [[10.15, 0.0], [-5.07, 8.79]], "flat": {"shape": "planar", "raised_atoms": 0, "distances_between_neighbours_ang": [2.55, 2.65, 2.65, 2.68, 2.68], "each_atom's_nearest_in_the_slab_ang": ["Ta 2.51, Ta 2.61, Ta 2.73", "Ta 2.47, Ta 2.66, Ta 2.66", "Ta 2.51, Ta 2.61, Ta 2.73", "Ta 2.54, Ta 2.54, Ta 2.73"], "heights_over_the_clean_slab's_highest_atom_but_H_ang": [1.97, 1.96, 1.97, 1.95], "largest_move_of_a_slab_atom_but_H_ang": 0.04, "bader_charge_e": -1.47, "atoms'_Hirshfeld_moments_muB": [0.0, 0.0, 0.0, 0.0], "moment_of_the_cell_muB": 0.0, "work_function_eV": 4.35, "binding_within_the_cluster_lifted_off_and_frozen_eV": 6.1, "binding_of_that_frozen_cluster_to_the_slab_eV": 11.04, "distance_to_its_periodic_image_ang": 5.5, "atoms_from_its_middle_ang": ["Cu 0.01 1.28 0.01", "Cu -2.35 0.00 0.00", "Cu 0.01 -1.28 0.01", "Cu 2.33 0.00 -0.01"], "nearest_slab_atoms_ang": ["Ta -0.86 0.00 -1.97", "Ta 1.70 1.50 -1.97", "Ta 1.70 -1.50 -1.97", "Ta -3.40 -1.48 -1.95", "Ta -3.40 1.48 -1.95", "Ta -0.86 -2.96 -1.95", "Ta -0.86 2.96 -1.95", "Ta 4.26 0.00 -1.95", "N 2.55 0.00 -3.40"]}, "heaped": {"shape": "three-dimensional", "raised_atoms": 1, "distances_between_neighbours_ang": [2.38, 2.38, 2.38, 2.64, 2.64, 2.65], "each_atom's_nearest_in_the_slab_ang": ["Ta 2.53, Ta 2.68, Ta 2.68", "Ta 2.53, Ta 2.68, Ta 2.68", "Ta 2.53, Ta 2.68, Ta 2.68", "Ta 3.83"], "heights_over_the_clean_slab's_highest_atom_but_H_ang": [2.0, 2.0, 2.0, 3.82], "largest_move_of_a_slab_atom_but_H_ang": 0.02, "bader_charge_e": -1.13, "atoms'_Hirshfeld_moments_muB": [0.0, 0.0, 0.0, 0.0], "moment_of_the_cell_muB": 0.0, "work_function_eV": 4.33, "binding_within_the_cluster_lifted_off_and_frozen_eV": 5.99, "binding_of_that_frozen_cluster_to_the_slab_eV": 9.72, "distance_to_its_periodic_image_ang": 8.0, "atoms_from_its_middle_ang": ["Cu 0.76 -1.32 -0.45", "Cu 0.76 1.32 -0.46", "Cu -1.53 0.00 -0.46", "Cu 0.00 0.00 1.37"], "nearest_slab_atoms_ang": ["Ta 0.00 0.00 -2.47", "Ta 2.56 1.46 -2.44", "Ta -2.55 1.48 -2.44", "Ta 2.56 -1.46 -2.44", "Ta -0.01 2.94 -2.44", "Ta -0.01 -2.95 -2.44", "Ta -2.55 -1.49 -2.44"]}}, "lone_adatom": {"binding_against_the_free_atom_eV": {"PBEsol": 4.09, "r²SCAN+rVV10": 4.17, "RPBE": 3.3}, "in_PBEsol": {"each_atom's_nearest_in_the_slab_ang": ["Ta 2.58, Ta 2.58, Ta 2.58"], "heights_over_the_clean_slab's_highest_atom_but_H_ang": [1.92], "largest_move_of_a_slab_atom_but_H_ang": 0.03, "bader_charge_e": -0.38, "atoms'_Hirshfeld_moments_muB": [0.0], "moment_of_the_cell_muB": 0.0, "work_function_eV": 4.74}}, "free_atom's_unpaired_electrons": {"PBEsol": 1.0, "r²SCAN+rVV10": 1.0, "RPBE": 1.0}, "bulk_metal_cohesive_energy_eV": {"PBEsol": 4.08, "r²SCAN+rVV10": 4.14, "RPBE": 3.04}, "clean_slab_in_PBEsol": {"work_function_eV": 5.13}, "other_runs": "Those of the lone adatom, the clean slab and the other references are in this pair's record of two atoms, and each smaller cluster's in its own.", "notes_on_the_results": {"doubts": ["The program questioned the state or energy of the clean slab in r²SCAN+rVV10 (lower_energy_magnetic_state, unconfirmed_state).", "The clean slab is magnetic in r²SCAN+rVV10, which may be an artefact, and the energies there include whatever of that magnetism the metal quenches."]}, "run_times": ["relaxations with a learned potential, and not DFT, 5 runs (88 atoms): 1 to 12 s each on one shared H100.", "search for a cluster's structures on the learned potential PET-MAD-S v1.6.0 (88 atoms): 281 s on 8 vCPUs (Intel Xeon).", "search for a cluster's structures on the learned potential PET-OMat-S v1.0.0 (88 atoms): 305 s on 8 vCPUs (AMD EPYC).", "PBEsol points of a first look at a cluster, in the DFT code, 10 runs (88 atoms): 65 to 104 s each on 8 vCPUs (AMD EPYC).", "PBEsol points of a first look at a cluster (first steps chosen on PET-MAD-S v1.6.0, corrected to them), in the DFT code, 3 runs (88 atoms): 70 to 120 s each on 8 vCPUs (AMD EPYC, Intel Xeon).", "PBEsol points of a first look at a cluster (first steps chosen on PET-OMat-S v1.0.0, corrected to them), in the DFT code, 5 runs (88 atoms): 70 to 129 s each on 8 vCPUs (AMD EPYC, Intel Xeon).", "PBEsol points that relax a cluster (first steps chosen on PET-OMat-S v1.0.0, corrected to them), in the DFT code (88 atoms): 189 s on 8 vCPUs (AMD EPYC).", "PBEsol points that relax a cluster, with the search for lower states (first steps chosen on PET-OMat-S v1.0.0, corrected to them), in the DFT code, 2 runs (88 atoms): 463 to 485 s each on 16 vCPUs (AMD EPYC).", "PBEsol points that relax a cluster, with the search for lower states, in the DFT code (88 atoms): 564 s on 16 vCPUs (AMD EPYC).", "r²SCAN+rVV10 points that relax a cluster, with the search for lower states (first steps chosen on PET-OMat-S v1.0.0, corrected to them), in the DFT code (88 atoms): 3,873 s on 16 vCPUs (AMD EPYC).", "RPBE points that relax a cluster, with the search for lower states (first steps chosen on PET-OMat-S v1.0.0, corrected to them), in the DFT code (88 atoms): 590 s on 16 vCPUs (AMD EPYC).", "PBEsol single points of a cluster lifted off its slab, with the search for lower states, in the DFT code, 2 runs (4 atoms): 17 to 18 s each on 8 vCPUs (AMD EPYC).", "r²SCAN+rVV10 points that relax a cluster, with the search for lower states, in the DFT code (88 atoms): 4,298 s on 16 vCPUs (AMD EPYC).", "RPBE points that relax a cluster, with the search for lower states, in the DFT code (88 atoms): 771 s on 16 vCPUs (AMD EPYC)."]}